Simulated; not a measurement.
{"formula": "Ba2VS3F2", "space_group": "Pnma", "property": "band gap", "method": {"name": "HSE06, without phonons or spin–orbit coupling", "program": "dft", "known_error": "In our tests on 44 magnetic insulators of 3d metals, HSE06 missed the measured gap, mostly an edge of absorption, by 0.7 eV on average, and was usually too wide."}, "notes": ["HSE06's band edges were sought on its k-mesh, at points where the ground state's bands lie at or near their edges, and where its own levels pointed to a narrower gap. So a place that symmetry doesn't fix is usually taken from those bands, and is only rough.", "HSE06 can hold up moments and open a false gap in a compound that is really a metal, as many with one d electron or a mixed valence are.", "Coordinates of k are in the reciprocal axes of the conventional cell.", "The remaining notes are on the crystal's structure and ground state.", "r²SCAN can choose the wrong magnetic order, or give one to a crystal that really has none."], "caution": "The crystal's structure or ground state is in some doubt; see the notes after the results.", "values": {"band_gap_eV": 2.27, "gap_type": "direct", "valence_top_at": "near k = (0.25, 0.08, 0.42)", "conduction_bottom_at": "near k = (0.25, 0.08, 0.42)", "least_direct_gap_eV": 2.27}, "structure": {"cell": {"a": 6.168, "b": 18.707, "c": 6.394}, "sites": [["Ba", "8d", 0.2489, 0.0784, 0.0027], ["V", "4c", 0.3369, 0.25, 0.4053], ["S", "4c", 0.2089, 0.25, 0.0739], ["S", "8d", 0.2494, 0.1446, 0.5198], ["F", "8d", -0.0002, 0.4999, 0.749]], "relaxed_in": "r²SCAN", "starting_structure": "a guess, made by putting other elements into another crystal's structure, and relaxing or resizing it with learned potentials"}, "ground_state": {"method": "r²SCAN", "program": "dft", "energy_above_hull_meV_per_atom": 0, "band_gap_eV": 0.76, "magnetic_order": "ferromagnetic", "kind_of_order_is_decided_in_this_method": false}, "notes_on_the_results": {"notes": ["Both edges belong to the majority spin.", "The valence bands are as high at a point near k = (0.25, 0.5, 0.5), to within 0.01 eV.", "The remaining notes are on the crystal's structure and ground state.", "The magnetic order is undecided, since the lowest states are too close to rank with confidence."]}, "run_times": {"this_property": ["HSE06 single point with band energies (32 atoms, 12 k-points, bands at 11 k-points, spin-polarised): 98 s on 32 vCPUs (AMD EPYC)."]}}